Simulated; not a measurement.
{"material": "C2/c Cu₆Sn₅(100) on P-4m2 InGaP₂(100) [zincblende (110)]", "family": "metals on semiconductors and insulators", "design": {"substrate": "InGaP2", "film": "Cu6Sn5", "fit": 1}, "method": "One abrupt interface between two stoichiometric slabs in vacuum, at 0 K, with the film strained to the substrate. Indices are on the axes of each space group's standard setting. Each crystal was relaxed beforehand in r²SCAN+rVV10 in VASP. The learned potential PET-MAD ranked its faces and endings, and with D3 chose the arrangement, and but for magnetic metals and some other magnets set the film's thinning and inner displacements and each slab's far face, which DFT holds as they are. r²SCAN+rVV10 in our DFT code (PAW, 480 eV, dipole correction) relaxed up to 6 Å on each side of the interface, and the same atoms of each slab alone, for up to three pairs of endings. The values are those of the pair with the highest work of separation less the cost of its two cuts, which is the potential's less what the bare slabs gain in DFT. Band edges are those of the unstrained bulk crystals in HSE06, plus any spin–orbit shift from r²SCAN in VASP, lined up by the atoms' potentials in each slab's middle, and followed to the interface along any field there.", "check_against_measurements": {"summary": "The barriers were compared with published measurements on 249 pairs, whatever face was measured and with a pair's two barriers related by its measured gap, and were 0.45 eV off for electrons and 0.53 for holes (root mean square), with the largest misses on wide gaps. Their differences between two substrates under one metal beat predicting none, though for electrons only narrowly without the gaps of over 5 eV, but those between two metals on one substrate didn't: they were 0.44 eV off against 0.38, though 70% of those measured at 0.2 eV or more had the right sign. The works were compared with those of 62 pairs, mostly from liquid drops on ceramics or glass and then raised by 28% (the median by which the solid metals' calculated surface energies exceed their liquids' measured surface tensions), and were 0.76 J/m² too high on average, most of all on nitrides, SiC and diamond, and their differences were worse than predicting none (1.04 against 0.54 J/m²). The dipole is unchecked. Where two metals' barriers were calculated to differ by 0.65 eV or more, the measured difference was typically a third of that, so a ranking of metals is the calculation's, and may not hold in real contacts. The 25 electron barriers that were calculated at 0.6 eV or less, with 1.5 eV or more for holes, were 0.5 eV too low on average. About a fifth of the library was added after this comparison: most of its magnets, ordered alloys and semimetals, every crystal of over 24 atoms, and those with Pr, Nd or a noble gas. Eleven electron barriers with those metals, seven of them Cr's, were then 0.77 eV off, or 0.43 without Cr on BN, which was 2.2 eV too low. Three more were stopped unfinished.", "properties": {"electron barrier": {"bar": "missed, with an error in a change of substrate of 0.63 eV, against a bar of 0.40 and 1.31 for predicting no change", "least_change_taken_as_resolved": "0.65 eV"}, "hole barrier": {"bar": "missed, with an error in a change of substrate of 0.80 eV, against a bar of 0.40 and 1.71 for predicting no change", "least_change_taken_as_resolved": "0.8 eV"}}, "failed": {"a barrier's change between two metals on one substrate": "an error of 0.44 eV, against a bar of 0.40 and 0.38 for predicting no change", "work of separation": "an error in a change of 1.04 J/m², against a bar of 0.45 and 0.54 for predicting no change"}}, "known_limit": "Against measurements of liquid metals on crystals with a gap, this method's works of separation did worse than predicting no change. They are those of ideal, clean faces, and can be many times the measured ones, above all on diamond, SiC and nitrides.", "warnings": ["Under this face, InGaP₂'s ordered cell has planes with unlike shares of In and Ga, where a random alloy's are alike. So its bare levels and the values belong to this ordering and ending, and needn't be the alloy's.", "InGaP₂ is a small ordered cell, which stands for a crystal whose mixed atoms are usually disordered. Its gap and band edges may differ from a random one's by a few tenths of an eV.", "Nothing tests how far the two crystals would react in time, or whether this interface could be grown. Other faces, endings or oxygen contents can give very different values."], "substrate": {"formula": "InGaP2", "space_group": "P-4m2", "lattice_lengths_A": [3.985, 3.985, 5.709], "face": "(100)", "cells_in_the_ending": 1, "outer_planes_before_relaxing": "InP, GaP at 2.0 Å", "on_the_relaxed_bare_face": "each element's outermost atom lies at a depth of 0.0 Å for P, 0.6 Å for In and 2.1 Å for Ga", "hse06_gap_eV": 1.78, "r2scan_rvv10_gap_without_spin_orbit_coupling_eV": 1.39, "spin_orbit_coupling_included": true, "bare_ionisation_energy_eV": 5.41, "bare_electron_affinity_eV": 3.63}, "film": {"formula": "Cu6Sn5", "space_group": "C2/c", "lattice_lengths_A": [10.944, 7.237, 9.824], "face": "(100)", "cells_in_the_ending": 1, "outer_planes_before_relaxing": "Cu₂Sn₂, Cu₂Sn₂ at 1.2 Å, Cu₄Sn₂ at 2.3 Å", "on_the_relaxed_bare_face": "each element's outermost atom lies at a depth of 0.0 Å for Sn and 0.4 Å for Cu", "note": "The lattice lengths are the unstrained crystal's, and the bare levels the strained film's.", "bare_work_function_eV": 4.56}, "fit": "1 cell of Cu₆Sn₅(100) on 3 of InGaP₂(100), with [010] along [011], in 68.2 Å² and 138 atoms; the film is strained by −0.1% and −3.9% in the plane and +2.0% along its normal", "values": {"electron_barrier_eV": 0.97, "hole_barrier_eV": 0.81, "work_of_separation_J_per_m2": 1.17, "shortest_distance_across_A": 2.25, "interface_dipole_eV": -0.04}, "standard_errors": {"work_of_separation_J_per_m2": 0.03, "electron_barrier_eV": 0.06, "hole_barrier_eV": 0.06, "interface_dipole_eV": 0.17, "shortest_distance_across_A": 0.01}, "definitions": {"electron_barrier_eV": "The substrate's conduction edge less the Fermi level.", "hole_barrier_eV": "The Fermi level less the substrate's valence edge.", "work_of_separation_J_per_m2": "The energy to part the interface into two relaxed slabs, with the film still strained.", "shortest_distance_across_A": "The shortest distance between an atom of the substrate and one of the film.", "interface_dipole_eV": "How far joining raises the film's levels against the substrate's, from where a common vacuum level puts them.", "standard_errors": "Rough allowances for tied endings, a field in a slab, charge in r²SCAN's bands or a semimetal's gap on the k-mesh. They aren't statistical, and leave out the method's own error."}, "search": ["the learned potential PET-MAD, with D3's dispersion, relaxed 96 placings of 6 pairs of endings, and has a work of separation of 1.29 J/m² for this one", "InGaP₂ ends, before relaxing and in one cell of its face, in InP, GaP at 2.0 Å", "Cu₆Sn₅ ends, before relaxing and in one cell of its face, in Cu₂Sn₂, Cu₂Sn₂ at 1.2 Å, Cu₄Sn₂ at 2.3 Å", "InGaP₂'s indices are on its ordered cell's axes, and its (100) is the (110) face of its parent zincblende"], "other_endings": ["in the same DFT with Cu₆Sn₅ ending in Cu₂Sn₂, Cu₂Sn₂ at 1.1 Å, Cu₂Sn₂ at 2.2 Å, which ranks 0.01 J/m² behind: electron barrier 0.84 eV, hole barrier 0.94 eV, dipole −0.02 eV and work of separation 1.18 J/m², with a bare work function of 4.45 eV for Cu₆Sn₅ and Cu–P nearest across (its joined cell's furthest atom, of Cu, moved 0.39 Å)", "in the same DFT with InGaP₂ ending in GaP, InP at 2.0 Å and Cu₆Sn₅ ending in Cu₂Sn₂, Cu₄Sn₂ at 1.2 Å, Cu₂Sn₂ at 2.3 Å, which ranks 0.07 J/m² behind: electron barrier 0.89 eV, hole barrier 0.89 eV, dipole −0.39 eV and work of separation 1.11 J/m², with a bare ionisation energy of 5.76 eV for InGaP₂, a bare work function of 4.48 eV for Cu₆Sn₅ and Cu–P nearest across (its joined cell's furthest atom, of Sn, moved 0.69 Å)", "another pair of endings ties with the first, in this ranking or in the potential's alone, so its values could have come first"], "bonding": "shortest distance across 2.25 Å (Cu–P, the film's atom first); contacts within 1.17 times their covalent radii and 0.7 Å of both atoms' shortest: Cu–P 4.4 per nm² at 2.25–2.69 Å, Sn–P 2.9 per nm² at 2.53–2.83 Å, Cu–In 4.4 per nm² at 2.79–2.84 Å, Sn–In 4.4 per nm² at 2.92–3.04 Å", "structure": {"cell_A": [[3.985, 5.709, 0.0], [-7.969, 5.709, 0.0], [0.0, 0.0, 53.76]], "symbols": "Ga P In P Ga P In P Ga P In P Ga P In P Ga P In P Ga P In P Ga P In P Ga P In P Ga P In P Ga P In P Ga P In P Ga P In P Ga P In P Ga P In P Ga P In P Ga P In P Ga P In P Ga P In P Sn Sn Cu Cu Sn Sn Cu Cu Cu Cu Cu Cu Sn Sn Cu Cu Sn Sn Cu Cu Sn Sn Sn Sn Cu Cu Sn Sn Cu Cu Cu Cu Cu Cu Sn Sn Cu Cu Sn Sn Cu Cu Sn Sn Sn Sn Cu Cu Sn Sn Cu Cu Cu Cu Cu Cu Sn Sn Cu Cu Sn Sn Cu Cu Sn Sn", "substrate_atoms": 72, "positions_from_the_learned_potential_A": [[-2.0, 8.21, 7.86], [-3.99, 7.16, 7.17], [-3.98, 5.73, 9.3], [-1.99, 9.89, 9.48], [-1.99, 8.55, 11.45], [-3.98, 7.23, 11.39], [-3.98, 5.71, 13.41], [-1.99, 9.87, 13.41], [-1.99, 8.56, 15.4], [-3.98, 7.26, 15.4], [-3.98, 5.71, 17.39], [-1.99, 9.87, 17.39], [-1.99, 8.56, 19.39], [-3.98, 7.26, 19.39], [-3.98, 5.71, 21.38], [-1.99, 9.87, 21.38], [-1.99, 8.56, 23.37], [-3.98, 7.26, 23.37], [-3.96, 5.71, 25.35], [-1.98, 9.9, 25.3], [-1.92, 8.53, 27.21], [-3.96, 7.36, 27.28], [-3.9, 5.92, 29.28], [-5.91, 4.3, 29.05], [-5.98, 8.21, 7.86], [-0.0, 1.45, 7.17], [0.0, 0.02, 9.3], [1.99, 4.18, 9.48], [-5.97, 8.55, 11.45], [0.0, 1.52, 11.39], [0.0, 0.0, 13.41], [1.99, 4.16, 13.41], [1.99, 2.85, 15.4], [-0.0, 1.55, 15.4], [0.0, 0.0, 17.39], [1.99, 4.16, 17.39], [1.99, 2.85, 19.39], [-0.0, 1.55, 19.39], [0.0, 0.0, 21.38], [1.99, 4.16, 21.38], [1.99, 2.85, 23.37], [-0.0, 1.55, 23.37], [3.97, 5.71, 25.36], [1.97, 4.16, 25.38], [1.97, 2.86, 27.38], [-0.03, 1.54, 27.35], [3.88, 5.63, 29.33], [1.91, 4.03, 29.49], [-2.0, 2.5, 7.86], [-0.0, 7.16, 7.17], [0.0, 5.73, 9.3], [-1.99, 4.18, 9.48], [-1.99, 2.84, 11.45], [0.0, 7.23, 11.39], [0.0, 5.71, 13.41], [-1.99, 4.16, 13.41], [-1.99, 2.85, 15.4], [-0.0, 7.26, 15.4], [0.0, 5.71, 17.39], [-1.99, 4.16, 17.39], [-1.99, 2.85, 19.39], [-0.0, 7.26, 19.39], [0.0, 5.71, 21.38], [-1.99, 4.16, 21.38], [-1.99, 2.85, 23.37], [-0.0, 7.26, 23.37], [-0.01, 5.71, 25.39], [-2.0, 4.15, 25.37], [-2.02, 2.87, 27.37], [0.02, 7.2, 27.46], [-0.1, 5.74, 29.59], [-2.09, 4.13, 29.37], [-0.87, 1.03, 46.59], [-3.89, 5.22, 46.57], [-6.32, 6.15, 46.26], [-2.53, 3.02, 46.25], [-0.6, 7.18, 45.61], [-5.61, 8.62, 45.62], [1.25, 5.23, 45.32], [-3.16, 7.51, 45.32], [0.5, 1.19, 44.18], [-3.62, 3.85, 44.18], [-4.94, 6.3, 44.14], [-2.2, 1.62, 44.15], [-2.32, 9.85, 44.55], [-0.65, 3.65, 44.51], [-4.13, 8.47, 43.14], [0.03, 5.84, 43.12], [-2.56, 6.1, 43.08], [2.75, 5.13, 43.07], [-0.68, 1.95, 42.12], [-4.73, 4.71, 42.13], [-6.07, 7.06, 41.9], [-3.32, 2.47, 41.91], [0.32, 4.15, 41.1], [-2.46, 8.72, 41.09], [-5.09, 9.29, 40.88], [-1.07, 6.47, 40.88], [-3.19, 5.03, 39.95], [-0.47, 0.37, 39.95], [-1.6, 2.75, 39.89], [-5.79, 5.32, 39.89], [1.77, 4.4, 38.75], [-2.21, 7.26, 38.75], [-3.56, 9.62, 38.75], [-0.87, 4.89, 38.75], [-5.0, 7.54, 38.76], [0.58, 6.97, 38.74], [-6.81, 6.06, 37.62], [-2.62, 3.48, 37.62], [-5.21, 3.78, 37.57], [0.03, 2.72, 37.56], [0.66, 5.23, 36.63], [-3.35, 8.04, 36.63], [3.23, 4.65, 36.41], [-1.96, 5.8, 36.41], [-2.33, 1.77, 35.65], [-5.12, 6.37, 35.57], [0.24, 1.18, 35.35], [-3.73, 4.12, 35.4], [-1.85, 8.38, 34.48], [0.9, 3.71, 34.42], [-0.26, 6.08, 34.42], [-4.43, 8.66, 34.32], [-0.95, 2.1, 33.34], [-4.84, 4.93, 33.25], [-6.14, 7.25, 33.25], [-3.5, 2.52, 33.37], [-3.68, 10.87, 33.18], [-2.14, 4.66, 33.29], [-5.43, 9.33, 31.86], [-1.18, 6.65, 32.09], [-3.77, 7.19, 31.9], [1.39, 6.01, 32.18], [-2.12, 2.88, 31.23], [-5.98, 5.71, 31.18], [0.42, 2.18, 31.06], [-0.92, 8.94, 31.15]], "relaxed_positions_A": [[-2.0, 8.21, 7.86], [-3.99, 7.16, 7.17], [-3.98, 5.73, 9.3], [-1.99, 9.89, 9.48], [-1.99, 8.55, 11.45], [-3.98, 7.23, 11.39], [-3.98, 5.71, 13.41], [-1.99, 9.87, 13.41], [-1.99, 8.56, 15.4], [-3.98, 7.26, 15.4], [-3.98, 5.71, 17.39], [-1.99, 9.87, 17.39], [-1.99, 8.56, 19.39], [-3.98, 7.26, 19.39], [-3.98, 5.71, 21.38], [-1.99, 9.87, 21.38], [-1.99, 8.56, 23.37], [-3.98, 7.26, 23.37], [-3.97, 5.7, 25.35], [-1.98, 9.89, 25.3], [-1.92, 8.5, 27.19], [-3.97, 7.33, 27.28], [-3.93, 5.9, 29.3], [-5.88, 4.23, 29.04], [-5.98, 8.21, 7.86], [-0.0, 1.45, 7.17], [0.0, 0.02, 9.3], [1.99, 4.18, 9.48], [-5.97, 8.55, 11.45], [0.0, 1.52, 11.39], [0.0, 0.0, 13.41], [1.99, 4.16, 13.41], [1.99, 2.85, 15.4], [0.0, 1.55, 15.4], [0.0, 0.0, 17.39], [1.99, 4.16, 17.39], [1.99, 2.85, 19.39], [0.0, 1.55, 19.39], [0.0, 0.0, 21.38], [1.99, 4.16, 21.38], [1.99, 2.85, 23.37], [0.0, 1.55, 23.37], [3.96, 5.71, 25.37], [1.98, 4.15, 25.37], [1.96, 2.86, 27.38], [-0.03, 1.53, 27.37], [3.95, 5.62, 29.36], [1.94, 4.03, 29.48], [-2.0, 2.5, 7.86], [-0.0, 7.16, 7.17], [0.0, 5.73, 9.3], [-1.99, 4.18, 9.48], [-1.99, 2.84, 11.45], [0.0, 7.23, 11.39], [0.0, 5.71, 13.41], [-1.99, 4.16, 13.41], [-1.99, 2.85, 15.4], [0.0, 7.26, 15.4], [0.0, 5.71, 17.39], [-1.99, 4.16, 17.39], [-1.99, 2.85, 19.39], [0.0, 7.26, 19.39], [0.0, 5.71, 21.38], [-1.99, 4.16, 21.38], [-1.99, 2.85, 23.37], [0.0, 7.26, 23.37], [-0.0, 5.7, 25.39], [-1.99, 4.14, 25.37], [-2.02, 2.86, 27.38], [0.02, 7.18, 27.46], [-0.08, 5.73, 29.61], [-2.08, 4.14, 29.38], [-0.89, 1.12, 46.64], [-3.91, 5.31, 46.62], [-6.35, 6.24, 46.31], [-2.56, 3.11, 46.3], [-0.63, 7.27, 45.65], [-5.63, 8.71, 45.67], [1.22, 5.32, 45.37], [-3.18, 7.6, 45.37], [0.47, 1.29, 44.23], [-3.64, 3.94, 44.23], [-4.96, 6.39, 44.19], [-2.23, 1.71, 44.2], [-2.34, 9.94, 44.6], [-0.68, 3.74, 44.56], [-4.15, 8.56, 43.19], [0.0, 5.93, 43.17], [-2.59, 6.19, 43.13], [2.73, 5.22, 43.12], [-0.7, 2.04, 42.16], [-4.76, 4.8, 42.18], [-6.1, 7.15, 41.94], [-3.34, 2.56, 41.95], [0.29, 4.25, 41.15], [-2.49, 8.81, 41.14], [-5.11, 9.38, 40.93], [-1.1, 6.57, 40.93], [-3.22, 5.12, 40.0], [-0.49, 0.46, 40.0], [-1.62, 2.84, 39.93], [-5.82, 5.42, 39.94], [1.75, 4.49, 38.8], [-2.24, 7.35, 38.8], [-3.58, 9.72, 38.8], [-0.89, 4.98, 38.8], [-5.03, 7.63, 38.81], [0.56, 7.06, 38.79], [-6.84, 6.15, 37.67], [-2.64, 3.57, 37.66], [-5.24, 3.87, 37.61], [0.0, 2.81, 37.61], [0.64, 5.32, 36.68], [-3.38, 8.14, 36.68], [3.2, 4.74, 36.46], [-1.99, 5.89, 36.46], [-2.35, 1.84, 35.71], [-5.15, 6.45, 35.64], [0.21, 1.24, 35.39], [-3.74, 4.2, 35.44], [-1.84, 8.46, 34.58], [0.9, 3.77, 34.52], [-0.25, 6.15, 34.45], [-4.43, 8.74, 34.4], [-0.94, 2.17, 33.38], [-4.85, 4.98, 33.32], [-6.15, 7.33, 33.3], [-3.51, 2.57, 33.39], [-3.66, 10.92, 33.23], [-2.13, 4.7, 33.34], [-5.38, 9.36, 31.9], [-1.14, 6.64, 32.08], [-3.76, 7.23, 31.92], [1.42, 6.05, 32.23], [-2.13, 2.9, 31.25], [-5.94, 5.78, 31.24], [0.44, 2.23, 31.07], [-1.01, 8.96, 31.2]], "largest_force_eV_per_A": 0.031}, "run_times": ["structure search with the learned potential PET-MAD and D3 (138 atoms): 481 s on 16 vCPUs (AMD EPYC).", "r²SCAN+rVV10 potentials and edges of a bulk crystal in our DFT code (4 atoms): 5 s on 16 vCPUs (AMD EPYC).", "HSE06 band edges of a bulk crystal in our DFT code (4 atoms): 8 s on 16 vCPUs (AMD EPYC).", "r²SCAN+rVV10 relaxation of a slab in our DFT code, 8 runs (66 to 138 atoms): 33 to 626 s each on 16 vCPUs (AMD EPYC, Intel Xeon).", "r²SCAN+rVV10 single point of a slab in our DFT code, 3 runs (138 atoms): 319 to 457 s each on 60 vCPUs (Intel Xeon).", "r²SCAN+rVV10 single point of a slab in our DFT code, 5 runs (66 to 72 atoms): 85 to 271 s each on 16 vCPUs (AMD EPYC, Intel Xeon)."]}